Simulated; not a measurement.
{"series": "N replaced by 3 X (2.8 per nm², or 1/4 for each (1×1) cell of the unreconstructed face), on bare TiN(100)", "what_changes": "the halogen X", "about": "These values are gathered from the members' own records, and the series may have further members that aren't given here. A pair of members is compared in the methods that have both. The methods disagree on it if two put it in opposite orders, each by more than any stated margin, and it's otherwise too close to tell if one is within that margin. Signs are counted likewise. A percentage is null where the mean size is within the margin. Agreement between methods doesn't show that they're right.", "quantities": [{"quantity": "the mean energy of N(surface) + 3 HX(g) → 3 X(surface) + NH₃(g), in eV", "methods_and_checks": ["r²SCAN+rVV10, on the lowest structures that a search on learned potentials and DFT's relaxations found. A mean or a change counts from the starting surface. RPBE and rev-vdW-DF2 are single points on the r²SCAN+rVV10 structures and lattice, and of those only rev-vdW-DF2 has dispersion. The cell keeps the untreated lattice, so a modified layer can be strained. Energies have no zero-point, thermal or spin–orbit terms, and none is a barrier. These values haven't been checked against measurements."], "members": [{"member": "F", "note": "Back bonds broken in the cell, besides those of the atoms that were exchanged: 3. Added atoms that lie beneath a neighbour: 0. Atoms other than H, N, O, S and halogens that lie over 1.2 Å from the starting places that they best match: 1 Ti (up to 5.1 Å; 1 lifted by over 1.5 Å, and at most 2.0). New bonds among the surface's own atoms: 1 Ti–N.", "r²SCAN+rVV10": -3.48, "RPBE": -2.52, "rev-vdW-DF2": -2.95}, {"member": "Cl", "note": "Back bonds broken in the cell, besides those of the atoms that were exchanged: 3. Added atoms that lie beneath a neighbour: 0. Atoms other than H, N, O, S and halogens that lie over 1.2 Å from the starting places that they best match: 1 Ti (up to 5.2 Å; 1 lifted by over 1.5 Å, and at most 2.2). New bonds among the surface's own atoms: 1 Ti–N.", "r²SCAN+rVV10": -3.25, "RPBE": -1.93, "rev-vdW-DF2": -2.82}], "agreement": {"margin": 0.03, "all methods": {"on_each_member's_sign": {"agree": 2, "disagree": 0}, "on_each_pair's_order": {"agree": 1, "disagree": 0}}, "RPBE against r²SCAN+rVV10": {"on_each_member's_sign": {"agree": 2, "disagree": 0}, "on_each_pair's_order": {"agree": 1, "disagree": 0}, "mean_difference": 1.14, "mean_absolute_difference_as_percent_of_the_mean_size": 33.9, "mean_absolute_difference_in_changes_between_members_as_percent_of_their_mean_size": 156.5}, "rev-vdW-DF2 against r²SCAN+rVV10": {"on_each_member's_sign": {"agree": 2, "disagree": 0}, "on_each_pair's_order": {"agree": 1, "disagree": 0}, "mean_difference": 0.48, "mean_absolute_difference_as_percent_of_the_mean_size": 14.3, "mean_absolute_difference_in_changes_between_members_as_percent_of_their_mean_size": 43.5}}}, {"quantity": "the change of the work function, in eV", "methods_and_checks": ["r²SCAN+rVV10, on the lowest structures that a search on learned potentials and DFT's relaxations found. A mean or a change counts from the starting surface. RPBE and rev-vdW-DF2 are single points on the r²SCAN+rVV10 structures and lattice, and of those only rev-vdW-DF2 has dispersion. The cell keeps the untreated lattice, so a modified layer can be strained. Energies have no zero-point, thermal or spin–orbit terms, and none is a barrier. These values haven't been checked against measurements. A rebuilt layer's shift of levels depends on the structure that its search ended in, which all the methods share. In 76 such layers a second search moved it by a mean 22% (0.24 eV) in r²SCAN+rVV10, and by up to 2 eV, with a change of sign. It moved 78 plain overlayers' shifts by a mean 4%, and seven of those by 0.05 to 0.5 eV."], "members": [{"member": "F", "r²SCAN+rVV10": 0.93, "RPBE": 0.96, "rev-vdW-DF2": 0.85}, {"member": "Cl", "r²SCAN+rVV10": 1.84, "RPBE": 1.87, "rev-vdW-DF2": 1.64}], "agreement": {"margin": 0.03, "all methods": {"on_each_member's_sign": {"agree": 2, "disagree": 0}, "on_each_pair's_order": {"agree": 1, "disagree": 0}}, "RPBE against r²SCAN+rVV10": {"on_each_member's_sign": {"agree": 2, "disagree": 0}, "on_each_pair's_order": {"agree": 1, "disagree": 0}, "mean_difference": 0.03, "mean_absolute_difference_as_percent_of_the_mean_size": 2.2, "mean_absolute_difference_in_changes_between_members_as_percent_of_their_mean_size": 0.0}, "rev-vdW-DF2 against r²SCAN+rVV10": {"on_each_member's_sign": {"agree": 2, "disagree": 0}, "on_each_pair's_order": {"agree": 1, "disagree": 0}, "mean_difference": -0.14, "mean_absolute_difference_as_percent_of_the_mean_size": 10.1, "mean_absolute_difference_in_changes_between_members_as_percent_of_their_mean_size": 13.2}}}, {"quantity": "the energy to take off Ti(g), in eV", "methods_and_checks": ["r²SCAN+rVV10. Each value is one local removal from the lowest structure that a search found, with ligands from within 5 Å. What stays behind was only relaxed, so a value is an upper bound, and can jump by several eV between members with the atom that was within reach and how well its hole heals. All the methods share those structures, so their agreement doesn't make such a jump a trend in etching. None has been checked against a measurement. RPBE and rev-vdW-DF2 are single points on the r²SCAN+rVV10 structures and lattice, and of those only rev-vdW-DF2 has dispersion. The cell keeps the untreated lattice, so a modified layer can be strained. Energies have no zero-point, thermal or spin–orbit terms, and none is a barrier."], "members": [{"member": "F", "note": "Bonds cut: 3 Ti–N and 3 Ti–F.", "r²SCAN+rVV10": 6.9, "RPBE": 6.3, "rev-vdW-DF2": 7.51}, {"member": "Cl", "note": "Bonds cut: 3 Ti–N and 1 Ti–Cl.", "r²SCAN+rVV10": 6.79, "RPBE": 6.25, "rev-vdW-DF2": 7.43}], "agreement": {"margin": 0.03, "all methods": {"on_each_member's_sign": {"agree": 2, "disagree": 0}, "on_each_pair's_order": {"agree": 1, "disagree": 0}}, "RPBE against r²SCAN+rVV10": {"on_each_member's_sign": {"agree": 2, "disagree": 0}, "on_each_pair's_order": {"agree": 1, "disagree": 0}, "mean_difference": -0.57, "mean_absolute_difference_as_percent_of_the_mean_size": 8.3, "mean_absolute_difference_in_changes_between_members_as_percent_of_their_mean_size": 54.5}, "rev-vdW-DF2 against r²SCAN+rVV10": {"on_each_member's_sign": {"agree": 2, "disagree": 0}, "on_each_pair's_order": {"agree": 1, "disagree": 0}, "mean_difference": 0.625, "mean_absolute_difference_as_percent_of_the_mean_size": 9.1, "mean_absolute_difference_in_changes_between_members_as_percent_of_their_mean_size": 27.3}}}, {"quantity": "the energy to take off TiX₄(g), in eV", "methods_and_checks": ["r²SCAN+rVV10. Each value is one local removal from the lowest structure that a search found, with ligands from within 5 Å. What stays behind was only relaxed, so a value is an upper bound, and can jump by several eV between members with the atom that was within reach and how well its hole heals. All the methods share those structures, so their agreement doesn't make such a jump a trend in etching. None has been checked against a measurement. RPBE and rev-vdW-DF2 are single points on the r²SCAN+rVV10 structures and lattice, and of those only rev-vdW-DF2 has dispersion. The cell keeps the untreated lattice, so a modified layer can be strained. Energies have no zero-point, thermal or spin–orbit terms, and none is a barrier."], "members": [{"member": "F", "note": "Bonds cut: 1 Ti–N and 4 Ti–F. It had 4 of its 4 ligands already.", "r²SCAN+rVV10": 3.75, "RPBE": 1.66, "rev-vdW-DF2": 3.08}, {"member": "Cl", "note": "Bonds cut: 1 Ti–N and 4 Ti–Cl. It had 4 of its 4 ligands already.", "r²SCAN+rVV10": 3.45, "RPBE": 0.77, "rev-vdW-DF2": 2.94}], "agreement": {"margin": 0.03, "all methods": {"on_each_member's_sign": {"agree": 2, "disagree": 0}, "on_each_pair's_order": {"agree": 1, "disagree": 0}}, "RPBE against r²SCAN+rVV10": {"on_each_member's_sign": {"agree": 2, "disagree": 0}, "on_each_pair's_order": {"agree": 1, "disagree": 0}, "mean_difference": -2.38, "mean_absolute_difference_as_percent_of_the_mean_size": 66.2, "mean_absolute_difference_in_changes_between_members_as_percent_of_their_mean_size": 196.7}, "rev-vdW-DF2 against r²SCAN+rVV10": {"on_each_member's_sign": {"agree": 2, "disagree": 0}, "on_each_pair's_order": {"agree": 1, "disagree": 0}, "mean_difference": -0.59, "mean_absolute_difference_as_percent_of_the_mean_size": 16.4, "mean_absolute_difference_in_changes_between_members_as_percent_of_their_mean_size": 53.3}}}]}